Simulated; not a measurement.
{"series": "Diffusion of the Ni vacancy along grain boundaries of NiSi2 (fluorite)", "what_changes": "the boundary", "about": "These values are gathered from the members' own records, and the series may have further members that aren't given here. A pair of members is compared in the methods that have both. The methods disagree on it if two put it in opposite orders, each by more than any stated margin, and it's otherwise too close to tell if one is within that margin. Signs are counted likewise. A percentage is null where the mean size is within the margin. Agreement between methods doesn't show that they're right.", "quantities": [{"quantity": "migration barrier in the easiest direction, in eV", "methods_and_checks": ["r²SCAN forms and saddles in the DFT code, from a learned potential's search, with the other methods as single points on those structures, scaled to their own lattices. They're at 0 K, with one defect in a small periodic cell. Each migration barrier counts from the lowest state in its own cell, so a boundary that binds the mover can have a higher one than the crystal and still carry more. A migration barrier leaves out the cost of forming the defect. Antisites weren't sought beside a guest, while one of the host's own defects stands for any small group that was found with that atom less or more. Too few measurements could be compared to pass or fail our migration barriers in conducting compounds. The mean error of r²SCAN was 1.56 eV for 3 loosely measured activation energies of guests in films of TiN (205% of their size, with all of ours too high). Such measurements disagree widely, and a film may have open gaps between its grains. "], "members": [{"member": "Σ3 (111)[1-10] symmetric tilt boundary", "r²SCAN": 1.82, "PBEsol": 1.71, "RPBE": 1.45}, {"member": "Σ5 (310)[001] symmetric tilt boundary", "r²SCAN": 1.74, "PBEsol": 1.58, "RPBE": 1.4}, {"member": "Σ5 (210)[001] symmetric tilt boundary", "r²SCAN": 2.11, "PBEsol": 1.66, "RPBE": 1.58}], "agreement": {"margin": 0.05, "all methods": {"on_each_member's_sign": {"agree": 3, "disagree": 0}, "on_each_pair's_order": {"agree": 1, "disagree": 0, "too_close_to_tell": 2}}, "PBEsol against r²SCAN": {"on_each_member's_sign": {"agree": 3, "disagree": 0}, "on_each_pair's_order": {"agree": 2, "disagree": 0, "too_close_to_tell": 1}, "mean_difference": -0.24, "mean_absolute_difference_as_percent_of_the_mean_size": 12.7, "mean_absolute_difference_in_changes_between_members_as_percent_of_their_mean_size": 91.9}, "RPBE against r²SCAN": {"on_each_member's_sign": {"agree": 3, "disagree": 0}, "on_each_pair's_order": {"agree": 2, "disagree": 0, "too_close_to_tell": 1}, "mean_difference": -0.413, "mean_absolute_difference_as_percent_of_the_mean_size": 21.9, "mean_absolute_difference_in_changes_between_members_as_percent_of_their_mean_size": 51.4}}}, {"quantity": "segregation energy of the lowest state, in eV (negative where it's bound)", "methods_and_checks": ["r²SCAN forms and saddles in the DFT code, from a learned potential's search, with the other methods as single points on those structures, scaled to their own lattices. They're at 0 K, with one defect in a small periodic cell. Each migration barrier counts from the lowest state in its own cell, so a boundary that binds the mover can have a higher one than the crystal and still carry more. A migration barrier leaves out the cost of forming the defect. Antisites weren't sought beside a guest, while one of the host's own defects stands for any small group that was found with that atom less or more. Too few measurements could be compared to pass or fail our migration barriers in conducting compounds. The mean error of r²SCAN was 1.56 eV for 3 loosely measured activation energies of guests in films of TiN (205% of their size, with all of ours too high). Such measurements disagree widely, and a film may have open gaps between its grains. "], "members": [{"member": "Σ3 (111)[1-10] symmetric tilt boundary", "r²SCAN": -0.14, "PBEsol": -0.09, "RPBE": -0.09}, {"member": "Σ5 (310)[001] symmetric tilt boundary", "r²SCAN": -1.14, "PBEsol": -0.88, "RPBE": -0.85}, {"member": "Σ5 (210)[001] symmetric tilt boundary", "r²SCAN": -1.29, "PBEsol": -0.96, "RPBE": -0.94}], "agreement": {"margin": 0.05, "all methods": {"on_each_member's_sign": {"agree": 3, "disagree": 0}, "on_each_pair's_order": {"agree": 3, "disagree": 0}}, "PBEsol against r²SCAN": {"on_each_member's_sign": {"agree": 3, "disagree": 0}, "on_each_pair's_order": {"agree": 3, "disagree": 0}, "mean_difference": 0.213, "mean_absolute_difference_as_percent_of_the_mean_size": 24.9, "mean_absolute_difference_in_changes_between_members_as_percent_of_their_mean_size": 24.3}, "RPBE against r²SCAN": {"on_each_member's_sign": {"agree": 3, "disagree": 0}, "on_each_pair's_order": {"agree": 3, "disagree": 0}, "mean_difference": 0.23, "mean_absolute_difference_as_percent_of_the_mean_size": 26.8, "mean_absolute_difference_in_changes_between_members_as_percent_of_their_mean_size": 26.1}}}, {"quantity": "migration barrier in the easiest direction less the perfect crystal's, in eV", "methods_and_checks": ["r²SCAN forms and saddles in the DFT code, from a learned potential's search, with the other methods as single points on those structures, scaled to their own lattices. They're at 0 K, with one defect in a small periodic cell. Each migration barrier counts from the lowest state in its own cell, so a boundary that binds the mover can have a higher one than the crystal and still carry more. A migration barrier leaves out the cost of forming the defect. Antisites weren't sought beside a guest, while one of the host's own defects stands for any small group that was found with that atom less or more. Too few measurements could be compared to pass or fail our migration barriers in conducting compounds. The mean error of r²SCAN was 1.56 eV for 3 loosely measured activation energies of guests in films of TiN (205% of their size, with all of ours too high). Such measurements disagree widely, and a film may have open gaps between its grains. "], "members": [{"member": "Σ3 (111)[1-10] symmetric tilt boundary", "r²SCAN": -0.41, "PBEsol": -0.44, "RPBE": -0.4}, {"member": "Σ5 (310)[001] symmetric tilt boundary", "r²SCAN": -0.49, "PBEsol": -0.57, "RPBE": -0.45}, {"member": "Σ5 (210)[001] symmetric tilt boundary", "r²SCAN": -0.12, "PBEsol": -0.49, "RPBE": -0.26}], "agreement": {"margin": 0.05, "all methods": {"on_each_member's_sign": {"agree": 3, "disagree": 0}, "on_each_pair's_order": {"agree": 1, "disagree": 0, "too_close_to_tell": 2}}, "PBEsol against r²SCAN": {"on_each_member's_sign": {"agree": 3, "disagree": 0}, "on_each_pair's_order": {"agree": 2, "disagree": 0, "too_close_to_tell": 1}, "mean_difference": -0.16, "mean_absolute_difference_as_percent_of_the_mean_size": 47.1, "mean_absolute_difference_in_changes_between_members_as_percent_of_their_mean_size": 91.9}, "RPBE against r²SCAN": {"on_each_member's_sign": {"agree": 3, "disagree": 0}, "on_each_pair's_order": {"agree": 2, "disagree": 0, "too_close_to_tell": 1}, "mean_difference": -0.03, "mean_absolute_difference_as_percent_of_the_mean_size": 18.6, "mean_absolute_difference_in_changes_between_members_as_percent_of_their_mean_size": 48.6}}}, {"quantity": "activation energy of that mover's dilute flux in the easiest direction less the perfect crystal's, in eV (with the segregation energy counted)", "methods_and_checks": ["r²SCAN forms and saddles in the DFT code, from a learned potential's search, with the other methods as single points on those structures, scaled to their own lattices. They're at 0 K, with one defect in a small periodic cell. Each migration barrier counts from the lowest state in its own cell, so a boundary that binds the mover can have a higher one than the crystal and still carry more. A migration barrier leaves out the cost of forming the defect. Antisites weren't sought beside a guest, while one of the host's own defects stands for any small group that was found with that atom less or more. Too few measurements could be compared to pass or fail our migration barriers in conducting compounds. The mean error of r²SCAN was 1.56 eV for 3 loosely measured activation energies of guests in films of TiN (205% of their size, with all of ours too high). Such measurements disagree widely, and a film may have open gaps between its grains. "], "members": [{"member": "Σ3 (111)[1-10] symmetric tilt boundary", "r²SCAN": -0.55, "PBEsol": -0.53, "RPBE": -0.49}, {"member": "Σ5 (310)[001] symmetric tilt boundary", "r²SCAN": -1.63, "PBEsol": -1.44, "RPBE": -1.3}, {"member": "Σ5 (210)[001] symmetric tilt boundary", "r²SCAN": -1.41, "PBEsol": -1.45, "RPBE": -1.2}], "agreement": {"margin": 0.05, "all methods": {"on_each_member's_sign": {"agree": 3, "disagree": 0}, "on_each_pair's_order": {"agree": 2, "disagree": 0, "too_close_to_tell": 1}}, "PBEsol against r²SCAN": {"on_each_member's_sign": {"agree": 3, "disagree": 0}, "on_each_pair's_order": {"agree": 2, "disagree": 0, "too_close_to_tell": 1}, "mean_difference": 0.0567, "mean_absolute_difference_as_percent_of_the_mean_size": 7.0, "mean_absolute_difference_in_changes_between_members_as_percent_of_their_mean_size": 21.3}, "RPBE against r²SCAN": {"on_each_member's_sign": {"agree": 3, "disagree": 0}, "on_each_pair's_order": {"agree": 3, "disagree": 0}, "mean_difference": 0.2, "mean_absolute_difference_as_percent_of_the_mean_size": 16.7, "mean_absolute_difference_in_changes_between_members_as_percent_of_their_mean_size": 25.0}}}]}